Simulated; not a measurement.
{"formula": "Pd5GeSi", "space_group": "P4/mmm", "property": "Bader charges", "method": {"name": "r²SCAN, with Bader's analysis of the density", "program": "our DFT code", "known_error": "In our tests on over 100 crystals, our DFT code's and VASP's mean charges of an element differed by 0.01 e in the median, and by about 0.3 e at most, in perchlorates, where our DFT code's match a calculation with all the electrons."}, "notes": ["Sites are numbered by element in the order of the structure's list, and are given only where an element's atoms differ by 0.05 e or more.", "A Bader charge is not an oxidation state: in a salt it's usually smaller, and in an alloy it also counts how the atoms share the space.", "Our own script averages the atoms' charges, and gives any maximum of the density on a bond between two like atoms of a non-metal or metalloid to those atoms.", "Electrons between the atoms, as in an electride, count as an atom's unless the density has a maximum there."], "structure": {"cell": {"a": 3.919, "c": 6.816}, "sites": [["Pd", "1a", 0, 0, 0], ["Pd", "4i", 0, 0.5, 0.2892], ["Ge", "1c", 0.5, 0.5, 0], ["Si", "1b", 0, 0, 0.5]], "relaxed_in": "r²SCAN", "starting_structure": "a guess, made by putting other elements into another crystal's structure, and relaxing or resizing it with learned potentials"}, "values": {"mean_charges_e": {"Pd": -0.29, "Ge": 0.45, "Si": 1.0}, "charges_of_unlike_sites_e": {"Pd1": -0.2, "Pd2": -0.31}, "mean_basin_volumes_Å3": {"Pd": 16.2, "Ge": 14.0, "Si": 9.8}}, "ground_state": {"method": "r²SCAN", "program": "our DFT code", "energy_above_hull_meV_per_atom": 54, "magnetic_order": "none"}, "run_times": {"this_property": ["Our DFT code, r²SCAN single point with Bader charges (7 atoms, 810 k-points): 24 s on 4 vCPUs (AMD EPYC)."]}}